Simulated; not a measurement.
{"film": "amorphous InGaZnO₄ of low density (5.53 g/cm³)", "defect": "one Cl in place of an O", "series": "Cl atoms in place of O in amorphous InGaZnO₄ of low density (5.53 g/cm³), from site to site", "method": "Plane-wave PAW DFT in our DFT code, at the one k-point (¼, ¼, ¼) and at the film's own fixed lattice. r²SCAN found the structures, with the middle of a smooth cutoff at 330 eV in the searches and then at 540 eV. HSE06, DD-PBE0 and HISS are single points at those structures, at 510 eV. DD-PBE0 has 1/ε∞ = 0.292 of exact exchange, by the film's calculated ε∞, and HISS is a double range-separated hybrid. An even number of electrons was relaxed without spin, and then tested for a lower magnetic state in r²SCAN, but not in the hybrids. \"HSE06, relaxed\" is no single point, but has each structure converged again in HSE06. At each charge DFT relaxed starting structures about the site. Where a first round of those gave a form of the wanted sort, with an even number of electrons, a learned potential proposed more. The lowest form of that sort was taken, which needn't be the lowest in the cell. Where hops were searched, it then settled, step by step, into any lower minimum that it reaches with its charge kept, either over less than 0.2 eV or, if that minimum is no hop away, by a way no higher than its lowest hop. The film wasn't annealed about it. At +1 it's the ion Cl⁻ at the chosen O's site, or within 2.5 Å of it. At −1, r²SCAN searched for a form that traps two further electrons on metals, of which one lies within 4.2 Å of that site or of the ion. Where there is none, or the level (+1/−1) lies over the conduction edge, it's a shallow donor as far as this search shows, and any such trap is at most metastable. Its starts had the ion at or beside its site, so that form and level are for an ion that has had no time to diffuse away. Parting into a neutral vacancy and a distant ion is often lower, and is estimated apart, where both were calculated. That adds the vacancy's formation energy to that of the added ion that is its cell's lowest in r²SCAN, with no interaction or barrier. Charge 0 wasn't searched, since all three traps of one electron that we tested gave it to the band in a larger cell. A hop moves the defect by over 1.5 Å, or changes which anions are bonded to each other. It keeps its charge all the way, and in r²SCAN has a barrier back of at least 0.15 eV. Ways on which the charge leaves for a band weren't aimed at, and don't count. A move of under 2.5 Å counts only if the ion both loses a metal and gains one. Changing places with an O was hardly searched. A hop may only cross the void that it's in, and leaving that can take several times as much, so the lowest doesn't show how mobile it is. Its hops were aimed at places between the film's atoms. Most leave its own site vacant, though an O may move in. Those by way of a second vacancy, which may be far lower, weren't searched. A hop's barrier is r²SCAN's highest saddle over the start, with no zero-point energy or correction for images. Where it has several, those within 0.1 eV of that one were tested too, and some lower ones, as where its prefactor is large. Its rate adds the waiting time over any of them that lengthens the wait by a quarter or more in some method. An untested one may still be the slowest. A rate is along that one way, and counts no time in any minimum but the start. A hop's end may fall further. A single hop may be undone, so these aren't the activation energies of diffusion. Climbing-image nudged elastic bands (NEBs) ran towards the likeliest neighbouring minima. A saddle was sought at each hump, and any that converged was relaxed down both sides, until saddles, or NEBs with no hump, joined the two ends, or a few rounds had run. The lowest hops found are given, with each sort of end in turn. Rates are from harmonic transition-state theory with quantum modes and no thermal expansion, times Skodje and Truhlar's tunnelling factor for a parabolic barrier. A prefactor is one saddle's rate divided by exp(−barrier/kT), so it includes the zero-point energy, which the barrier leaves out. Every method's rate has r²SCAN's prefactor, in which any other mode within 15 cm⁻¹ of zero counts as 15. The modes are the whole cell's, at the lower cutoff. Structures and charges are r²SCAN's. A way that was still unjoined after a few rounds of NEBs was dropped, unless those put it under every joined hop, in which case more were run. In, Ga and Zn count as bonded to O, F or N within 2.65, 2.35 and 2.5 Å, and to Cl within 0.35 more. Two anions are bonded within 2.1 Å, or 2.3 with Cl. A metal's count of O leaves out an added O₂. Its bond to O is broken or made if it passes that length by 0.15 Å on both sides.", "film's_making": "The film is modelled by 8 cubic, periodic and stoichiometric cells of 168 atoms, with no surface and no hydrogen of their own. A learned potential cooled each from a melt, at 10 K/ps from 1,900 to 700 K, in a swollen box that it then released, which left it less dense, with wider voids. r²SCAN relaxed the cells to zero pressure, though a cube keeps a shear stress of about 1 GPa, and aged them: it put a vacancy (neutral, and +2) or a proton at each O, or a hydride beside each metal atom, relaxed, undid that and relaxed again, and kept any form that was over 0.04 eV lower with no O–O or metal–metal bond. A wider search can still find lower ones. A sputtered or ALD film isn't made so, and its structure may differ.", "known_errors": "At 14 sites of seven such defects in two compositions, r²SCAN's search was repeated with about twice the starts and paths. Two, of F and Cl in an O's place, found lower starts and hadn't ended. Of the others' 14 lowest barriers, eight stayed within 0.05 eV, and six fell, by 3 to 23%, so a lower hop is often missed. Converged again in cells four times as large, in r²SCAN at the lower cutoff, 13 barriers moved by 0.06 eV (root mean square; 4% of their mean), and one of them by about 20%. Another, which moves 26 atoms, didn't converge there. At the same structures, 94 r²SCAN barriers, none of them O₂'s, differed in VASP by 0.05 eV (root mean square; 4% of their mean), and the oxide ion's by 9%. Against the RPA at the same structures, 131 barriers of F, Cl, N₂ and the oxide ion differed by 8% in r²SCAN, 4% in HSE06, 5% in DD-PBE0 and 14% in HISS (root mean squares, over their mean of 1.3 eV). These defects' prefactors weren't tested, and nor was the harmonic approximation.", "lab_check": "We know of no measured barrier or rate that is surely this defect's, so these values are unchecked.", "cell": {"atoms": "In24 Ga24 Zn24 O96", "side_Å": 13.09, "film's_density_g/cm³": 5.53}, "site": "cell 5, site 152 (In2Zn2), an O that was chosen at random, apart from its cell's others", "charges": [{"charge": "+1", "start": {"it_is": "a chloride ion", "its_anions": [{"atom": "Cl", "its_metals_(and_how_many_O_each_has)": "In at 2.56 Å (5 O), In at 2.58 Å (5 O), Zn at 2.64 Å (4 O)", "Bader_charge_e": -0.66}]}, "search": "36 relaxations at neighbouring places, 15 NEBs and 18 saddles, some of which may be the same", "hops": [{"hop": "Cl moves to another place", "its_move_Å": 2.62, "its_metals": {"kept": "In", "lost": "InZn", "gained": "In"}, "from_its_site_at_the_start_and_the_end_Å": [0.3, 2.6], "an_O_ends_within_1_Å_of_where_it_was": false, "saddles_on_the_way": 4, "film's_change": {"furthest_move": "Zn by 3.41 Å", "move_over_0.5_Å": "2 Zn, 1 Cl, 6 O and 1 In", "bonds_broken": "2 In–O and 3 Zn–O", "bonds_made": "4 In–O and 4 Zn–O"}, "saddle": {"its_unstable_mode_moves_most": "Cl", "its_anions": [{"atom": "Cl", "its_metals_(and_how_many_O_each_has)": "In at 2.45 Å (4 O), Zn at 2.58 Å (3 O)", "Bader_charge_e": -0.67}], "atoms_within_3.5_Å_of_the_moving_Cl_xyz": "Cl 0.00 0.00 0.00; In 2.15 -0.45 1.09; Zn 0.21 2.32 1.12; O -1.66 -2.09 -0.49; O 0.28 2.83 -0.73; O 1.61 1.49 2.01; Zn -0.71 -2.72 1.06; Zn -2.85 -0.67 -0.91; In -1.56 2.27 -1.42; O 1.37 -2.63 1.24; O -3.02 1.17 -0.22; Ga -0.81 -2.72 -1.98", "imaginary_wavenumber_cm⁻¹": 64}, "end": {"it_is": "a chloride ion", "its_anions": [{"atom": "Cl", "its_metals_(and_how_many_O_each_has)": "In at 2.48 Å (4 O), In at 2.96 Å (5 O)", "Bader_charge_e": -0.65}]}, "end_over_the_start_eV": {"r²SCAN": 0.56, "HSE06": 0.61, "DD-PBE0": 0.59, "HISS": 0.52, "HSE06, relaxed": 0.61}, "barrier_eV": {"r²SCAN": 0.79, "HSE06": 0.79, "DD-PBE0": 0.76, "HISS": 0.69, "HSE06, relaxed": 0.79}, "barrier's_range_across_methods": {"eV": 0.1, "percent_of_their_mean": 13}, "zero-point_change_eV": 0.06, "rates": {"100 °C": {"prefactor_THz": 0.18, "log10_of_the_rate_per_second": {"r²SCAN": 0.6, "HSE06": 0.6, "DD-PBE0": 1.1, "HISS": 1.9, "HSE06, relaxed": 0.6}, "range_in_decades": 1.3}, "250 °C": {"prefactor_THz": 0.24, "log10_of_the_rate_per_second": {"r²SCAN": 3.8, "HSE06": 3.8, "DD-PBE0": 4.1, "HISS": 4.7, "HSE06, relaxed": 3.8}, "range_in_decades": 1.0}, "400 °C": {"prefactor_THz": 0.27, "log10_of_the_rate_per_second": {"r²SCAN": 5.5, "HSE06": 5.5, "DD-PBE0": 5.8, "HISS": 6.3, "HSE06, relaxed": 5.5}, "range_in_decades": 0.7}}}], "barriers_of_the_other_hops_that_were_found,_in_r²SCAN_at_the_lower_cutoff_eV": [1.09, 2.0, 2.1], "notes": ["While its hops were searched, it settled 0.07 eV under the first search's lowest form, in r²SCAN, and they start from there."]}], "note_on_the_runs": "A run of rough relaxations has up to four, with the time of all and the steps of the longest.", "run_times": ["rough r²SCAN relaxations of a search, in our DFT code, 10 runs (168 atoms): 613 to 1,757 s each on 4 vCPUs (AMD EPYC, Intel Xeon).", "rough r²SCAN bands, with their saddles and descents, in our DFT code, 15 runs (168 atoms): 379 to 5,339 s each on 4 vCPUs (AMD EPYC, Intel Xeon).", "r²SCAN saddle search and single point, in our DFT code (168 atoms): 243 s on 8 vCPUs (AMD EPYC).", "single points in HSE06, DD-PBE0, HISS, with the search for lower states, in our DFT code, 2 runs (168 atoms): 44 to 92 s each on one H100.", "HSE06 saddle search and single point, in our DFT code (168 atoms): 35 s on one H100.", "r²SCAN relaxation and single point, in our DFT code (168 atoms): 257 s on 8 vCPUs (Intel Xeon).", "HSE06 relaxation and single point, in our DFT code (168 atoms): 383 s on 16 vCPUs (AMD EPYC).", "the whole cell's rough r²SCAN force constants, by finite differences, in our DFT code, 3 runs (168 atoms): 188 to 198 s each on one H100.", "single points in r²SCAN, HSE06, DD-PBE0, HISS, with the search for lower states, in our DFT code, 2 runs (168 atoms): 46 to 56 s each on one H100."]}